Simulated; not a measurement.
{"formula": "Nb6TeSe2", "space_group": "C2/m", "property": "orbital make-up of the electronic states", "method": {"name": "r²SCAN+rVV10, with Löwdin's projections of the states", "program": "our DFT code", "known_error": "In our tests on 61 crystals, our DFT code and VASP agreed within 0.05 eV on a centre and 1 point on a share nine times in ten, but another choice of orbitals often changes a share by 10 to 60% of itself, and typically moves a centre by 0.1 eV, or by 0.3 for an early metal's d and 0.7 for a metal's p."}, "notes": ["Our DFT code projects the states on free atoms' orbitals, made orthogonal by Löwdin's method, and our own script averages over energy, so counts and shares are approximate.", "A shell's centre is the mean energy of the middle 80% of its filled states, over all its element's atoms, and its marks are the means around their 10% and 90% points. Its count includes its share of the bonds, so a formally empty shell has one too.", "Energies are from the Fermi level, and states are counted down to −17 eV. A shell may have gaps between its marks, so its centre is a mean and needn't be a level. Weight in a distant band can pull a mark far out, and the centre too.", "Densities of states are of both spins, and are converged to about 5%, except beside narrow peaks and in dips. Those at the Fermi level are averaged over about 0.1 eV, so beside a steep edge they take in its tail.", "The rest of the states lies in shells that aren't named, such as most elements' outer s, or in no orbital, as between the atoms. Most metals' empty p shells aren't projected on, so their neighbours' counts and shares take in part of that weight.", "These states are calculated without spin–orbit coupling, which would split Se 4p and Te 5p."], "structure": {"cell": {"a": 14.502, "b": 4.826, "c": 10.359, "beta": 90.82}, "sites": [["Nb", "4i", 0.0823, 0, 0.2704], ["Nb", "4i", 0.0837, 0, 0.5761], ["Nb", "4i", 0.2489, 0, 0.4282], ["Nb", "4i", 0.2535, 0, 0.731], ["Nb", "4i", 0.4146, 0, 0.2678], ["Nb", "4i", 0.4173, 0, 0.5702], ["Te", "4i", 0.0876, 0, 0.8747], ["Se", "4i", 0.2467, 0, 0.1578], ["Se", "4i", 0.4195, 0, 0.8403]], "relaxed_in": "r²SCAN+rVV10", "starting_structure": "a guess, made by putting other elements into another crystal's structure, and relaxing or resizing it with learned potentials"}, "values": {"filled_shells": {"Nb 4d": {"electrons_per_atom": 4.2, "centre_eV": -2.3, "lower_mark_eV": -5.1, "upper_mark_eV": -0.7}, "Te 5s": {"electrons_per_atom": 1.7, "centre_eV": -12.26, "lower_mark_eV": -12.6, "upper_mark_eV": -7.4}, "Te 5p": {"electrons_per_atom": 4.2, "centre_eV": -4.0, "lower_mark_eV": -6.2, "upper_mark_eV": -1.7}, "Se 4p": {"electrons_per_atom": 4.3, "centre_eV": -4.75, "lower_mark_eV": -6.4, "upper_mark_eV": -2.2}}, "states_at_the_fermi_level_per_eV_per_atom": 0.66, "mean_states_per_eV_per_atom_in_ranges_from_the_fermi_level": {"−1.5 to 0 eV": 0.67, "−0.3 to 0 eV": 0.42, "0 to 0.3 eV": 0.74, "0 to 1.5 eV": 0.7}, "shares_at_the_fermi_level_percent": {"Nb 4d": 86, "Se 4p": 4, "Te 5p": 4, "the rest": 5}, "states_at_the_fermi_level_per_eV_per_atom_of_its_element": {"Nb 4d": 0.86, "Te 5s": 0.019, "Te 5p": 0.23, "Se 4p": 0.13}}, "ground_state": {"method": "r²SCAN+rVV10", "program": "our DFT code", "energy_above_hull_meV_per_atom": 8, "magnetic_order": "none"}, "notes_on_the_results": {"notes": ["Within 1.5 eV of the Fermi level the density of states, per eV and atom and averaged over about 0.1 eV, is highest (1.05) at −0.90 eV. It stays above half of that from −2.33 to −0.68 eV, which reaches beyond those 1.5 eV. Within 1.5 eV of the Fermi level it is lowest (0.33) at −0.20 eV."]}, "run_times": {"this_property": ["Our DFT code, r²SCAN+rVV10 single point with density of states (18 atoms, 256 k-points, 1,372-point k-mesh for the density of states): 3.1 min on 16 vCPUs (Intel Xeon)."]}}